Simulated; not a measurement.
{"formula": "Ba4InIr3O12", "space_group": "C2/m", "property": "altermagnetism and spin splitting", "method": {"name": "r²SCAN", "program": "dft", "known_error": "Its classing of a given order agreed with a second analysis for all 137 antiferromagnets in our tests, so it is as sure as the calculated order and structure."}, "notes": ["These values belong to the calculated collinear order, which may well not be the real one, and another order would have others.", "The values leave out spin–orbit coupling.", "The remaining notes are on the crystal's structure and ground state.", "The ground state's band edges weren't searched for again with spin–orbit coupling, so its gap with that may be too wide. The ground state's two gaps alone don't show whether spin–orbit coupling has inverted the bands.", "Without a U, r²SCAN can turn an insulating oxide or halide with moments into a metal.", "The magnetic orders were compared without spin–orbit coupling, which is strong on Ir, and can change which is lowest.", "r²SCAN can give a metal moments that are too large, or that the real one lacks, and can choose the wrong order."], "structure": {"cell": {"a": 10.159, "b": 5.792, "c": 10.41, "beta": 111.26}, "sites": [["Ba", "4i", 0.1295, 0, 0.3806], ["Ba", "4i", 0.2833, 0, 0.8658], ["In", "2a", 0, 0, 0], ["Ir", "2d", 0, 0.5, 0.5], ["Ir", "4i", 0.4223, 0, 0.2395], ["O", "4i", 0.2251, 0, 0.1041], ["O", "4i", 0.3765, 0, 0.6153], ["O", "8j", 0.0212, 0.2584, 0.8623], ["O", "8j", 0.1231, 0.2695, 0.6369]], "relaxed_in": "r²SCAN", "starting_structure": "a guess, made by putting other elements into another crystal's structure, and relaxing or resizing it with learned potentials"}, "values": {"is_altermagnet": false, "largest_spin_moment_within_a_sphere_μB": 0.47}, "ground_state": {"method": "r²SCAN", "program": "dft", "energy_above_hull_meV_per_atom": 0, "magnetic_order": "antiferromagnetic"}, "notes_on_the_results": {"notes": ["In the calculated order, spins are opposed in all of the Ir2–Ir2 pairs at 5.07 Å and in none at 5.73 Å. An element's sites are numbered as they come in the structure. The real crystal's pattern can be another.", "It isn't an altermagnet, since a translation takes one spin's atoms to the other's, which makes the two spins' bands the same at every k-point. None of the orders that were searched is one.", "The remaining notes are on the crystal's structure and ground state.", "The ground state's Fermi level lies about 0.4 eV below a gap of about 0.3 eV, with 4 holes between them for every 40 atoms."]}}